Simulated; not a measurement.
{"series": "Thermal ALD from Rh(EtCp)(cod) and O2 and then H2", "what_changes": "the film or its face", "about": "These values are gathered from the members' own records, and the series may have further members that aren't given here. A pair of members is compared in the methods that have both. The methods disagree on it if two put it in opposite orders, each by more than any stated margin, and it's otherwise too close to tell if one is within that margin. Signs are counted likewise. A percentage is null where the mean size is within the margin. Agreement between methods doesn't show that they're right.", "quantities": [{"quantity": "the lowest temperature at which the film grows, limited or not, in K", "methods_and_checks": ["Our own mean-field simulations of thermal ALD on one face of the film, every 25 °C from 50 to 650 °C, with rate constants from plane-wave DFT: rev-vdW-DF2's structures and vibrations, and each functional's single points. Doses are 10 Pa of the precursor for 2 s and 100 Pa of each co-reactant for 10 s. optB88-vdW is close kin to rev-vdW-DF2, and RPBE has no dispersion, which can give a molecule a false barrier to landing. The model has only the film's own surface and buries free carbon only where a quantity says so, so it can miss the decomposition that ends a real window. It assumes that by-products never return, so that an uphill cycle can run, that a dose of Si or B limits itself, and that just one layer of a compound film can react in a cycle, and mixes freely. It also assumes that H and a co-reactant's own species don't crowd the precursor's, though in DFT's layers they do. Many windows rest on that, so a note gives rev-vdW-DF2's value with shared crowding where it differs. Each cycle has its own list of steps, whose choice can change a carbon-bearing precursor's growth hundreds of times, and decide whether there is any. A full layer can jam, since a step's products need their whole size in it, which can give a false lack of growth. Growth can be very sensitive to those sizes: making one residue 7% smaller cut one cycle's a hundredfold, and giving fragments that differ only in H their own sizes, in place of one, moved some onsets by over 200 K, in several functionals alike. Growth counts as the film's where it's near its composition, the precursor doesn't go on depositing with its residues, and no one foreign solid stays favoured, with over one atom a nm² of its foreign elements on the face, through all the doses (in unlimited growth, the precursor's) of the last cycle, or of most of the last ones where they swing. One usually is after some dose, so a real film may be impure. Growth doesn't count as self-limited where a longer dose of the precursor, or of a co-reactant with Al or Zn, was found to raise the deposit steeply, to several layers. All four functionals put every checked deposition from a halide, a carbonyl or RuO4 too far uphill, by about half of its enthalpy's mean size, so a lack of growth, or etching, may be false even where they agree. This model missed our pass mark against published processes (70% of each outcome right, and temperatures within 50 K, better than guessing their median and 75% in order). So did an earlier version, whose cases guided its changes. It ran at its own doses, on flat faces, and is fitted to no case, but wasn't built blind to any. Growth counted, self-limited or not, at any temperature that the paper tried, unless one foreign solid stayed favoured. The figures are rev-vdW-DF2's. Its new cases are too few for a pass. Of 6 processes that grew the metal, it grew it in 3, but all of those are just old cases with one more dose. In 6 that grew an oxide or a nitride, it grew no metal, but nothing else either. For 7 precursors, its temperatures of decomposition were a mean 219 K from the published ones (42% of the absolute temperature; +162 K with its sign), or 120 K (23%; +40 K) if their carbon can become graphite, against 85 K for guessing their median. Many of the published ones are only upper bounds, and one is disputed. On the old cases, which are no test of the changes, it grew the metal in 19 of the 24 that did (RPBE in 4, and rev-vdW-DF2 in 2 if every adsorbate crowds every other), and wrongly in 3 of the 11 that didn't. It was off by 78 K (16%; +58 K) in 18 lowest reported temperatures of growth, against 47 K for guessing, and by 267 K (50%; +255 K) in 8 of decomposition, or 126 K (24%; +37 K) with graphite, against 86 K. Temperatures outside 50 to 650 °C count as those ends, and without graphite 9 of the 15 precursors didn't decompose below 650 °C. Most of the processes that grew the metal burn the ligands of Ru, Rh or Ir, and none confirms the model's growth from a chloride, or of a silicide or an aluminide. The model also missed our pass mark on published processes for Co, Cu, Ni, Pt, W and four nitrides, with no silicide or aluminide among them. They were listed beforehand, but the model was then changed after runs on closely related cycles, and a few weren't calculated. In rev-vdW-DF2 it grew the metal in 13 of 15 that did (7 if every adsorbate crowds every other, and 4 in RPBE), though two of those were only a Cu precursor's own decomposition. The count stayed at 13 until more of nitrogen's steps were added, which made it 14, but that came after these results had been seen, so the gain is no test. It grew the metal in just 2 of 12 more that had been set aside as poorer tests. It grew a conducting nitride in 2 of 10 that did, and only from 450 °C. Of 28 that gave an oxide, another nitride or nothing, it wrongly grew the conductor in 11 (4 with that crowding), and nothing in 14. With O₂ or O₃ as the only co-reactant, all 12 processes of Co, Cu, Ni and W really gave oxides, but it gave the metal in 7. It was off by a mean 122 K (23% of the absolute temperature; +89 K with its sign) in 11 lowest reported temperatures of growth, most of all on the nitrides, against 79 K for guessing their median. In 11 temperatures of decomposition, many only bounds and none on Cu or Ni, it was off by 264 K (51%; +264 K), or 135 K (26%; +84 K) with graphite, against 66 K. Those figures count as 650 °C the 2 that didn't grow below that, and the 7 that didn't decompose (1 with graphite)."], "members": [{"member": "Rh(100)", "note": "None up to 923 K in RPBE. With shared crowding, 523 K. At 275 °C rev-vdW-DF2 favours solid C after Rh(EtCp)(cod), by 0.72 eV an atom; and RhO2 after O2, by 0.46 eV an atom. The model keeps such atoms on top, for another dose to remove, so a real film may be less pure, or that solid. The precursor's carbon has no sink in the model's main runs, so any that stays shuts the face, and limits the growth by assumption. A lack of deposition by the precursor alone, or a window's upper end, is therefore no sign that it's stable. In the other limit, if its carbon can also become graphite with no barrier, which may be too easy, the precursor alone first goes on depositing at 275 °C in rev-vdW-DF2. Only bare C atoms and chains become graphite, so any other fragments can jam the face, and delay that by over 100 K. RhO2 leaves as fast as its vapour pressure in the model allows at 350 to 425 °C in RPBE. That rate is an upper bound, and the pressure can be several powers of ten off, so any etching, onset or end of growth there is unsure. Up to 400 °C the film is etched as RhO2 in only some functionals (375 to 400 °C in RPBE), so that may be their error. At 375 °C that gas's vapour pressure is about 1e-17 Pa in rev-vdW-DF2, 1e-23 Pa in r²SCAN+rVV10, 1e-18 Pa in optB88-vdW and 1e-5 Pa in RPBE. Near or below the simulated amounts of O*, DFT's layers rebuild the face or react, so their saturation is unsure, and a real face may go on reacting.", "rev-vdW-DF2": 423.0, "r²SCAN+rVV10": 448.0, "optB88-vdW": 423.0}, {"member": "Rh(111)", "note": "None up to 923 K in RPBE. With shared crowding, 623 K. At 275 °C rev-vdW-DF2 favours solid C after Rh(EtCp)(cod), by 0.75 eV an atom; and RhO2 after O2, by 0.39 eV an atom. The model keeps such atoms on top, for another dose to remove, so a real film may be less pure, or that solid. The precursor's carbon has no sink in the model's main runs, so any that stays shuts the face, and limits the growth by assumption. A lack of deposition by the precursor alone, or a window's upper end, is therefore no sign that it's stable. In the other limit, if its carbon can also become graphite with no barrier, which may be too easy, the precursor alone first goes on depositing at 325 °C in rev-vdW-DF2. Only bare C atoms and chains become graphite, so any other fragments can jam the face, and delay that by over 100 K. RhO2 leaves as fast as its vapour pressure in the model allows at 350 to 400 °C in RPBE. That rate is an upper bound, and the pressure can be several powers of ten off, so any etching, onset or end of growth there is unsure. At 125 °C in optB88-vdW the cycles don't settle, but swing, and their mean is given. Such swings need the model's uniform layer, and may not be real. Up to 400 °C the film is etched as RhO2 in only some functionals (375 to 400 °C in RPBE), so that may be their error. At 375 °C that gas's vapour pressure is about 1e-17 Pa in rev-vdW-DF2, 1e-23 Pa in r²SCAN+rVV10, 1e-18 Pa in optB88-vdW and 1e-5 Pa in RPBE.", "rev-vdW-DF2": 423.0, "r²SCAN+rVV10": 448.0, "optB88-vdW": 398.0}, {"member": "Rh(211)", "note": "None up to 923 K in RPBE. With shared crowding, 573 K. At 300 °C rev-vdW-DF2 favours solid C after Rh(EtCp)(cod), by 0.83 eV an atom; and RhO2 after O2, by 0.44 eV an atom. The model keeps such atoms on top, for another dose to remove, so a real film may be less pure, or that solid. In the model all sites are alike, and each fragment and top has the best place that was found, so on this face every site can act as the step's edge, and the terraces have no paths of their own. As the precursor lands, a ligand already lets go of much of its hold on the metal, so its binding includes that, and its first barriers aren't those of the whole molecule. Whether a search finds such a form is partly chance, and can make similar precursors' binding differ by over 2 eV. The precursor's carbon has no sink in the model's main runs, so any that stays shuts the face, and limits the growth by assumption. A lack of deposition by the precursor alone, or a window's upper end, is therefore no sign that it's stable. In the other limit, if its carbon can also become graphite with no barrier, which may be too easy, the precursor alone first goes on depositing at 275 °C in rev-vdW-DF2. Only bare C atoms and chains become graphite, so any other fragments can jam the face, and delay that by over 100 K. RhO2 leaves as fast as its vapour pressure in the model allows at 350 to 425 °C in RPBE. That rate is an upper bound, and the pressure can be several powers of ten off, so any etching, onset or end of growth there is unsure. At 50 °C in RPBE the cycles don't settle, but swing, and their mean is given. Such swings need the model's uniform layer, and may not be real. Up to 400 °C the film is etched as RhO2 in only some functionals (375 to 400 °C in RPBE), so that may be their error. At 375 °C that gas's vapour pressure is about 1e-17 Pa in rev-vdW-DF2, 1e-23 Pa in r²SCAN+rVV10, 1e-18 Pa in optB88-vdW and 1e-5 Pa in RPBE. Near or below the simulated amounts of O*, DFT's layers rebuild the face or react, so their saturation is unsure, and a real face may go on reacting.", "rev-vdW-DF2": 448.0, "r²SCAN+rVV10": 473.0, "optB88-vdW": 473.0}], "agreement": {"margin": 25.0, "all methods": {"on_each_member's_sign": {"agree": 3, "disagree": 0}, "on_each_pair's_order": {"agree": 0, "disagree": 0, "too_close_to_tell": 3}}, "r²SCAN+rVV10 against rev-vdW-DF2": {"on_each_member's_sign": {"agree": 3, "disagree": 0}, "on_each_pair's_order": {"agree": 0, "disagree": 0, "too_close_to_tell": 3}, "mean_difference": 25.0, "mean_absolute_difference_as_percent_of_the_mean_size": 5.8, "mean_absolute_difference_in_changes_between_members_as_percent_of_their_mean_size": null}, "optB88-vdW against rev-vdW-DF2": {"on_each_member's_sign": {"agree": 3, "disagree": 0}, "on_each_pair's_order": {"agree": 0, "disagree": 0, "too_close_to_tell": 3}, "mean_difference": 0.0, "mean_absolute_difference_as_percent_of_the_mean_size": 3.9, "mean_absolute_difference_in_changes_between_members_as_percent_of_their_mean_size": null}}}, {"quantity": "the lowest temperature at which one dose of the precursor by itself leaves a C atom a nm² in broken ligands, in K", "methods_and_checks": ["Our own mean-field simulations of thermal ALD on one face of the film, every 25 °C from 50 to 650 °C, with rate constants from plane-wave DFT: rev-vdW-DF2's structures and vibrations, and each functional's single points. Doses are 10 Pa of the precursor for 2 s and 100 Pa of each co-reactant for 10 s. optB88-vdW is close kin to rev-vdW-DF2, and RPBE has no dispersion, which can give a molecule a false barrier to landing. The model has only the film's own surface and buries free carbon only where a quantity says so, so it can miss the decomposition that ends a real window. It assumes that by-products never return, so that an uphill cycle can run, that a dose of Si or B limits itself, and that just one layer of a compound film can react in a cycle, and mixes freely. It also assumes that H and a co-reactant's own species don't crowd the precursor's, though in DFT's layers they do. Many windows rest on that, so a note gives rev-vdW-DF2's value with shared crowding where it differs. Each cycle has its own list of steps, whose choice can change a carbon-bearing precursor's growth hundreds of times, and decide whether there is any. A full layer can jam, since a step's products need their whole size in it, which can give a false lack of growth. Growth can be very sensitive to those sizes: making one residue 7% smaller cut one cycle's a hundredfold, and giving fragments that differ only in H their own sizes, in place of one, moved some onsets by over 200 K, in several functionals alike. Growth counts as the film's where it's near its composition, the precursor doesn't go on depositing with its residues, and no one foreign solid stays favoured, with over one atom a nm² of its foreign elements on the face, through all the doses (in unlimited growth, the precursor's) of the last cycle, or of most of the last ones where they swing. One usually is after some dose, so a real film may be impure. Growth doesn't count as self-limited where a longer dose of the precursor, or of a co-reactant with Al or Zn, was found to raise the deposit steeply, to several layers. All four functionals put every checked deposition from a halide, a carbonyl or RuO4 too far uphill, by about half of its enthalpy's mean size, so a lack of growth, or etching, may be false even where they agree. This model missed our pass mark against published processes (70% of each outcome right, and temperatures within 50 K, better than guessing their median and 75% in order). So did an earlier version, whose cases guided its changes. It ran at its own doses, on flat faces, and is fitted to no case, but wasn't built blind to any. Growth counted, self-limited or not, at any temperature that the paper tried, unless one foreign solid stayed favoured. The figures are rev-vdW-DF2's. Its new cases are too few for a pass. Of 6 processes that grew the metal, it grew it in 3, but all of those are just old cases with one more dose. In 6 that grew an oxide or a nitride, it grew no metal, but nothing else either. For 7 precursors, its temperatures of decomposition were a mean 219 K from the published ones (42% of the absolute temperature; +162 K with its sign), or 120 K (23%; +40 K) if their carbon can become graphite, against 85 K for guessing their median. Many of the published ones are only upper bounds, and one is disputed. On the old cases, which are no test of the changes, it grew the metal in 19 of the 24 that did (RPBE in 4, and rev-vdW-DF2 in 2 if every adsorbate crowds every other), and wrongly in 3 of the 11 that didn't. It was off by 78 K (16%; +58 K) in 18 lowest reported temperatures of growth, against 47 K for guessing, and by 267 K (50%; +255 K) in 8 of decomposition, or 126 K (24%; +37 K) with graphite, against 86 K. Temperatures outside 50 to 650 °C count as those ends, and without graphite 9 of the 15 precursors didn't decompose below 650 °C. Most of the processes that grew the metal burn the ligands of Ru, Rh or Ir, and none confirms the model's growth from a chloride, or of a silicide or an aluminide. The model also missed our pass mark on published processes for Co, Cu, Ni, Pt, W and four nitrides, with no silicide or aluminide among them. They were listed beforehand, but the model was then changed after runs on closely related cycles, and a few weren't calculated. In rev-vdW-DF2 it grew the metal in 13 of 15 that did (7 if every adsorbate crowds every other, and 4 in RPBE), though two of those were only a Cu precursor's own decomposition. The count stayed at 13 until more of nitrogen's steps were added, which made it 14, but that came after these results had been seen, so the gain is no test. It grew the metal in just 2 of 12 more that had been set aside as poorer tests. It grew a conducting nitride in 2 of 10 that did, and only from 450 °C. Of 28 that gave an oxide, another nitride or nothing, it wrongly grew the conductor in 11 (4 with that crowding), and nothing in 14. With O₂ or O₃ as the only co-reactant, all 12 processes of Co, Cu, Ni and W really gave oxides, but it gave the metal in 7. It was off by a mean 122 K (23% of the absolute temperature; +89 K with its sign) in 11 lowest reported temperatures of growth, most of all on the nitrides, against 79 K for guessing their median. In 11 temperatures of decomposition, many only bounds and none on Cu or Ni, it was off by 264 K (51%; +264 K), or 135 K (26%; +84 K) with graphite, against 66 K. Those figures count as 650 °C the 2 that didn't grow below that, and the 7 that didn't decompose (1 with graphite)."], "members": [{"member": "Rh(100)", "note": "Perhaps lower in rev-vdW-DF2, r²SCAN+rVV10 and optB88-vdW. The precursor's carbon has no sink in the model's main runs, so any that stays shuts the face, and limits the growth by assumption. A lack of deposition by the precursor alone, or a window's upper end, is therefore no sign that it's stable. In the other limit, if its carbon can also become graphite with no barrier, which may be too easy, the precursor alone first goes on depositing at 275 °C in rev-vdW-DF2. Only bare C atoms and chains become graphite, so any other fragments can jam the face, and delay that by over 100 K.", "rev-vdW-DF2": 323.0, "r²SCAN+rVV10": 323.0, "optB88-vdW": 323.0, "RPBE": 873.0}, {"member": "Rh(111)", "note": "None up to 923 K in RPBE. Perhaps lower in rev-vdW-DF2, r²SCAN+rVV10 and optB88-vdW. The precursor's carbon has no sink in the model's main runs, so any that stays shuts the face, and limits the growth by assumption. A lack of deposition by the precursor alone, or a window's upper end, is therefore no sign that it's stable. In the other limit, if its carbon can also become graphite with no barrier, which may be too easy, the precursor alone first goes on depositing at 325 °C in rev-vdW-DF2. Only bare C atoms and chains become graphite, so any other fragments can jam the face, and delay that by over 100 K.", "rev-vdW-DF2": 323.0, "r²SCAN+rVV10": 323.0, "optB88-vdW": 323.0}, {"member": "Rh(211)", "note": "None up to 923 K in RPBE. Perhaps lower in rev-vdW-DF2, r²SCAN+rVV10 and optB88-vdW. In the model all sites are alike, and each fragment and top has the best place that was found, so on this face every site can act as the step's edge, and the terraces have no paths of their own. As the precursor lands, a ligand already lets go of much of its hold on the metal, so its binding includes that, and its first barriers aren't those of the whole molecule. Whether a search finds such a form is partly chance, and can make similar precursors' binding differ by over 2 eV. The precursor's carbon has no sink in the model's main runs, so any that stays shuts the face, and limits the growth by assumption. A lack of deposition by the precursor alone, or a window's upper end, is therefore no sign that it's stable. In the other limit, if its carbon can also become graphite with no barrier, which may be too easy, the precursor alone first goes on depositing at 275 °C in rev-vdW-DF2. Only bare C atoms and chains become graphite, so any other fragments can jam the face, and delay that by over 100 K.", "rev-vdW-DF2": 323.0, "r²SCAN+rVV10": 323.0, "optB88-vdW": 323.0}], "agreement": {"margin": 25.0, "all methods but RPBE": {"on_each_member's_sign": {"agree": 3, "disagree": 0}, "on_each_pair's_order": {"agree": 0, "disagree": 0, "too_close_to_tell": 3}}, "all methods": {"on_each_member's_sign": {"agree": 3, "disagree": 0}, "on_each_pair's_order": {"agree": 0, "disagree": 0, "too_close_to_tell": 3}}, "r²SCAN+rVV10 against rev-vdW-DF2": {"on_each_member's_sign": {"agree": 3, "disagree": 0}, "on_each_pair's_order": {"agree": 0, "disagree": 0, "too_close_to_tell": 3}, "mean_difference": 0.0, "mean_absolute_difference_as_percent_of_the_mean_size": 0.0, "mean_absolute_difference_in_changes_between_members_as_percent_of_their_mean_size": null}, "optB88-vdW against rev-vdW-DF2": {"on_each_member's_sign": {"agree": 3, "disagree": 0}, "on_each_pair's_order": {"agree": 0, "disagree": 0, "too_close_to_tell": 3}, "mean_difference": 0.0, "mean_absolute_difference_as_percent_of_the_mean_size": 0.0, "mean_absolute_difference_in_changes_between_members_as_percent_of_their_mean_size": null}}}, {"quantity": "the lowest temperature at which the precursor by itself goes on depositing if its carbon can also become graphite with no barrier, in K", "methods_and_checks": ["Our own mean-field simulations of thermal ALD on one face of the film, every 25 °C from 50 to 650 °C, with rate constants from plane-wave DFT: rev-vdW-DF2's structures and vibrations, and each functional's single points. Doses are 10 Pa of the precursor for 2 s and 100 Pa of each co-reactant for 10 s. optB88-vdW is close kin to rev-vdW-DF2, and RPBE has no dispersion, which can give a molecule a false barrier to landing. The model has only the film's own surface and buries free carbon only where a quantity says so, so it can miss the decomposition that ends a real window. It assumes that by-products never return, so that an uphill cycle can run, that a dose of Si or B limits itself, and that just one layer of a compound film can react in a cycle, and mixes freely. It also assumes that H and a co-reactant's own species don't crowd the precursor's, though in DFT's layers they do. Many windows rest on that, so a note gives rev-vdW-DF2's value with shared crowding where it differs. Each cycle has its own list of steps, whose choice can change a carbon-bearing precursor's growth hundreds of times, and decide whether there is any. A full layer can jam, since a step's products need their whole size in it, which can give a false lack of growth. Growth can be very sensitive to those sizes: making one residue 7% smaller cut one cycle's a hundredfold, and giving fragments that differ only in H their own sizes, in place of one, moved some onsets by over 200 K, in several functionals alike. Growth counts as the film's where it's near its composition, the precursor doesn't go on depositing with its residues, and no one foreign solid stays favoured, with over one atom a nm² of its foreign elements on the face, through all the doses (in unlimited growth, the precursor's) of the last cycle, or of most of the last ones where they swing. One usually is after some dose, so a real film may be impure. Growth doesn't count as self-limited where a longer dose of the precursor, or of a co-reactant with Al or Zn, was found to raise the deposit steeply, to several layers. All four functionals put every checked deposition from a halide, a carbonyl or RuO4 too far uphill, by about half of its enthalpy's mean size, so a lack of growth, or etching, may be false even where they agree. This model missed our pass mark against published processes (70% of each outcome right, and temperatures within 50 K, better than guessing their median and 75% in order). So did an earlier version, whose cases guided its changes. It ran at its own doses, on flat faces, and is fitted to no case, but wasn't built blind to any. Growth counted, self-limited or not, at any temperature that the paper tried, unless one foreign solid stayed favoured. The figures are rev-vdW-DF2's. Its new cases are too few for a pass. Of 6 processes that grew the metal, it grew it in 3, but all of those are just old cases with one more dose. In 6 that grew an oxide or a nitride, it grew no metal, but nothing else either. For 7 precursors, its temperatures of decomposition were a mean 219 K from the published ones (42% of the absolute temperature; +162 K with its sign), or 120 K (23%; +40 K) if their carbon can become graphite, against 85 K for guessing their median. Many of the published ones are only upper bounds, and one is disputed. On the old cases, which are no test of the changes, it grew the metal in 19 of the 24 that did (RPBE in 4, and rev-vdW-DF2 in 2 if every adsorbate crowds every other), and wrongly in 3 of the 11 that didn't. It was off by 78 K (16%; +58 K) in 18 lowest reported temperatures of growth, against 47 K for guessing, and by 267 K (50%; +255 K) in 8 of decomposition, or 126 K (24%; +37 K) with graphite, against 86 K. Temperatures outside 50 to 650 °C count as those ends, and without graphite 9 of the 15 precursors didn't decompose below 650 °C. Most of the processes that grew the metal burn the ligands of Ru, Rh or Ir, and none confirms the model's growth from a chloride, or of a silicide or an aluminide. The model also missed our pass mark on published processes for Co, Cu, Ni, Pt, W and four nitrides, with no silicide or aluminide among them. They were listed beforehand, but the model was then changed after runs on closely related cycles, and a few weren't calculated. In rev-vdW-DF2 it grew the metal in 13 of 15 that did (7 if every adsorbate crowds every other, and 4 in RPBE), though two of those were only a Cu precursor's own decomposition. The count stayed at 13 until more of nitrogen's steps were added, which made it 14, but that came after these results had been seen, so the gain is no test. It grew the metal in just 2 of 12 more that had been set aside as poorer tests. It grew a conducting nitride in 2 of 10 that did, and only from 450 °C. Of 28 that gave an oxide, another nitride or nothing, it wrongly grew the conductor in 11 (4 with that crowding), and nothing in 14. With O₂ or O₃ as the only co-reactant, all 12 processes of Co, Cu, Ni and W really gave oxides, but it gave the metal in 7. It was off by a mean 122 K (23% of the absolute temperature; +89 K with its sign) in 11 lowest reported temperatures of growth, most of all on the nitrides, against 79 K for guessing their median. In 11 temperatures of decomposition, many only bounds and none on Cu or Ni, it was off by 264 K (51%; +264 K), or 135 K (26%; +84 K) with graphite, against 66 K. Those figures count as 650 °C the 2 that didn't grow below that, and the 7 that didn't decompose (1 with graphite)."], "members": [{"member": "Rh(100)", "note": "No temperature can be given in RPBE. With shared crowding, 573 K. The precursor's carbon has no sink in the model's main runs, so any that stays shuts the face, and limits the growth by assumption. A lack of deposition by the precursor alone, or a window's upper end, is therefore no sign that it's stable. In the other limit, if its carbon can also become graphite with no barrier, which may be too easy, the precursor alone first goes on depositing at 275 °C in rev-vdW-DF2. Only bare C atoms and chains become graphite, so any other fragments can jam the face, and delay that by over 100 K.", "rev-vdW-DF2": 548.0, "r²SCAN+rVV10": 598.0, "optB88-vdW": 548.0}, {"member": "Rh(111)", "note": "No temperature can be given in RPBE. The precursor's carbon has no sink in the model's main runs, so any that stays shuts the face, and limits the growth by assumption. A lack of deposition by the precursor alone, or a window's upper end, is therefore no sign that it's stable. In the other limit, if its carbon can also become graphite with no barrier, which may be too easy, the precursor alone first goes on depositing at 325 °C in rev-vdW-DF2. Only bare C atoms and chains become graphite, so any other fragments can jam the face, and delay that by over 100 K.", "rev-vdW-DF2": 598.0, "r²SCAN+rVV10": 623.0, "optB88-vdW": 623.0}, {"member": "Rh(211)", "note": "No temperature can be given in RPBE. In the model all sites are alike, and each fragment and top has the best place that was found, so on this face every site can act as the step's edge, and the terraces have no paths of their own. As the precursor lands, a ligand already lets go of much of its hold on the metal, so its binding includes that, and its first barriers aren't those of the whole molecule. Whether a search finds such a form is partly chance, and can make similar precursors' binding differ by over 2 eV. The precursor's carbon has no sink in the model's main runs, so any that stays shuts the face, and limits the growth by assumption. A lack of deposition by the precursor alone, or a window's upper end, is therefore no sign that it's stable. In the other limit, if its carbon can also become graphite with no barrier, which may be too easy, the precursor alone first goes on depositing at 275 °C in rev-vdW-DF2. Only bare C atoms and chains become graphite, so any other fragments can jam the face, and delay that by over 100 K.", "rev-vdW-DF2": 548.0, "r²SCAN+rVV10": 573.0, "optB88-vdW": 548.0}], "agreement": {"margin": 25.0, "all methods": {"on_each_member's_sign": {"agree": 3, "disagree": 0}, "on_each_pair's_order": {"agree": 1, "disagree": 0, "too_close_to_tell": 2}}, "r²SCAN+rVV10 against rev-vdW-DF2": {"on_each_member's_sign": {"agree": 3, "disagree": 0}, "on_each_pair's_order": {"agree": 1, "disagree": 0, "too_close_to_tell": 2}, "mean_difference": 33.3, "mean_absolute_difference_as_percent_of_the_mean_size": 5.9, "mean_absolute_difference_in_changes_between_members_as_percent_of_their_mean_size": 50.0}, "optB88-vdW against rev-vdW-DF2": {"on_each_member's_sign": {"agree": 3, "disagree": 0}, "on_each_pair's_order": {"agree": 2, "disagree": 0, "too_close_to_tell": 1}, "mean_difference": 8.33, "mean_absolute_difference_as_percent_of_the_mean_size": 1.5, "mean_absolute_difference_in_changes_between_members_as_percent_of_their_mean_size": 50.0}}}, {"quantity": "the width of the film's window of self-limited growth up to 400 °C, in K (25 for each temperature in it)", "methods_and_checks": ["Our own mean-field simulations of thermal ALD on one face of the film, every 25 °C from 50 to 650 °C, with rate constants from plane-wave DFT: rev-vdW-DF2's structures and vibrations, and each functional's single points. Doses are 10 Pa of the precursor for 2 s and 100 Pa of each co-reactant for 10 s. optB88-vdW is close kin to rev-vdW-DF2, and RPBE has no dispersion, which can give a molecule a false barrier to landing. The model has only the film's own surface and buries free carbon only where a quantity says so, so it can miss the decomposition that ends a real window. It assumes that by-products never return, so that an uphill cycle can run, that a dose of Si or B limits itself, and that just one layer of a compound film can react in a cycle, and mixes freely. It also assumes that H and a co-reactant's own species don't crowd the precursor's, though in DFT's layers they do. Many windows rest on that, so a note gives rev-vdW-DF2's value with shared crowding where it differs. Each cycle has its own list of steps, whose choice can change a carbon-bearing precursor's growth hundreds of times, and decide whether there is any. A full layer can jam, since a step's products need their whole size in it, which can give a false lack of growth. Growth can be very sensitive to those sizes: making one residue 7% smaller cut one cycle's a hundredfold, and giving fragments that differ only in H their own sizes, in place of one, moved some onsets by over 200 K, in several functionals alike. Growth counts as the film's where it's near its composition, the precursor doesn't go on depositing with its residues, and no one foreign solid stays favoured, with over one atom a nm² of its foreign elements on the face, through all the doses (in unlimited growth, the precursor's) of the last cycle, or of most of the last ones where they swing. One usually is after some dose, so a real film may be impure. Growth doesn't count as self-limited where a longer dose of the precursor, or of a co-reactant with Al or Zn, was found to raise the deposit steeply, to several layers. All four functionals put every checked deposition from a halide, a carbonyl or RuO4 too far uphill, by about half of its enthalpy's mean size, so a lack of growth, or etching, may be false even where they agree. This model missed our pass mark against published processes (70% of each outcome right, and temperatures within 50 K, better than guessing their median and 75% in order). So did an earlier version, whose cases guided its changes. It ran at its own doses, on flat faces, and is fitted to no case, but wasn't built blind to any. Growth counted, self-limited or not, at any temperature that the paper tried, unless one foreign solid stayed favoured. The figures are rev-vdW-DF2's. Its new cases are too few for a pass. Of 6 processes that grew the metal, it grew it in 3, but all of those are just old cases with one more dose. In 6 that grew an oxide or a nitride, it grew no metal, but nothing else either. For 7 precursors, its temperatures of decomposition were a mean 219 K from the published ones (42% of the absolute temperature; +162 K with its sign), or 120 K (23%; +40 K) if their carbon can become graphite, against 85 K for guessing their median. Many of the published ones are only upper bounds, and one is disputed. On the old cases, which are no test of the changes, it grew the metal in 19 of the 24 that did (RPBE in 4, and rev-vdW-DF2 in 2 if every adsorbate crowds every other), and wrongly in 3 of the 11 that didn't. It was off by 78 K (16%; +58 K) in 18 lowest reported temperatures of growth, against 47 K for guessing, and by 267 K (50%; +255 K) in 8 of decomposition, or 126 K (24%; +37 K) with graphite, against 86 K. Temperatures outside 50 to 650 °C count as those ends, and without graphite 9 of the 15 precursors didn't decompose below 650 °C. Most of the processes that grew the metal burn the ligands of Ru, Rh or Ir, and none confirms the model's growth from a chloride, or of a silicide or an aluminide. The model also missed our pass mark on published processes for Co, Cu, Ni, Pt, W and four nitrides, with no silicide or aluminide among them. They were listed beforehand, but the model was then changed after runs on closely related cycles, and a few weren't calculated. In rev-vdW-DF2 it grew the metal in 13 of 15 that did (7 if every adsorbate crowds every other, and 4 in RPBE), though two of those were only a Cu precursor's own decomposition. The count stayed at 13 until more of nitrogen's steps were added, which made it 14, but that came after these results had been seen, so the gain is no test. It grew the metal in just 2 of 12 more that had been set aside as poorer tests. It grew a conducting nitride in 2 of 10 that did, and only from 450 °C. Of 28 that gave an oxide, another nitride or nothing, it wrongly grew the conductor in 11 (4 with that crowding), and nothing in 14. With O₂ or O₃ as the only co-reactant, all 12 processes of Co, Cu, Ni and W really gave oxides, but it gave the metal in 7. It was off by a mean 122 K (23% of the absolute temperature; +89 K with its sign) in 11 lowest reported temperatures of growth, most of all on the nitrides, against 79 K for guessing their median. In 11 temperatures of decomposition, many only bounds and none on Cu or Ni, it was off by 264 K (51%; +264 K), or 135 K (26%; +84 K) with graphite, against 66 K. Those figures count as 650 °C the 2 that didn't grow below that, and the 7 that didn't decompose (1 with graphite)."], "members": [{"member": "Rh(100)", "note": "With shared crowding, 150 K. The precursor's own deposition leaves 125 K of rev-vdW-DF2's window if its carbon can also become graphite with no barrier. At 275 °C rev-vdW-DF2 favours solid C after Rh(EtCp)(cod), by 0.72 eV an atom; and RhO2 after O2, by 0.46 eV an atom. The model keeps such atoms on top, for another dose to remove, so a real film may be less pure, or that solid. The precursor's carbon has no sink in the model's main runs, so any that stays shuts the face, and limits the growth by assumption. A lack of deposition by the precursor alone, or a window's upper end, is therefore no sign that it's stable. In the other limit, if its carbon can also become graphite with no barrier, which may be too easy, the precursor alone first goes on depositing at 275 °C in rev-vdW-DF2. Only bare C atoms and chains become graphite, so any other fragments can jam the face, and delay that by over 100 K. RhO2 leaves as fast as its vapour pressure in the model allows at 350 to 425 °C in RPBE. That rate is an upper bound, and the pressure can be several powers of ten off, so any etching, onset or end of growth there is unsure. Up to 400 °C the film is etched as RhO2 in only some functionals (375 to 400 °C in RPBE), so that may be their error. At 375 °C that gas's vapour pressure is about 1e-17 Pa in rev-vdW-DF2, 1e-23 Pa in r²SCAN+rVV10, 1e-18 Pa in optB88-vdW and 1e-5 Pa in RPBE. Near or below the simulated amounts of O*, DFT's layers rebuild the face or react, so their saturation is unsure, and a real face may go on reacting.", "rev-vdW-DF2": 275.0, "r²SCAN+rVV10": 250.0, "optB88-vdW": 275.0, "RPBE": 0.0}, {"member": "Rh(111)", "note": "With shared crowding, 75 K. The precursor's own deposition leaves 175 K of rev-vdW-DF2's window if its carbon can also become graphite with no barrier. At 275 °C rev-vdW-DF2 favours solid C after Rh(EtCp)(cod), by 0.75 eV an atom; and RhO2 after O2, by 0.39 eV an atom. The model keeps such atoms on top, for another dose to remove, so a real film may be less pure, or that solid. The precursor's carbon has no sink in the model's main runs, so any that stays shuts the face, and limits the growth by assumption. A lack of deposition by the precursor alone, or a window's upper end, is therefore no sign that it's stable. In the other limit, if its carbon can also become graphite with no barrier, which may be too easy, the precursor alone first goes on depositing at 325 °C in rev-vdW-DF2. Only bare C atoms and chains become graphite, so any other fragments can jam the face, and delay that by over 100 K. RhO2 leaves as fast as its vapour pressure in the model allows at 350 to 400 °C in RPBE. That rate is an upper bound, and the pressure can be several powers of ten off, so any etching, onset or end of growth there is unsure. At 125 °C in optB88-vdW the cycles don't settle, but swing, and their mean is given. Such swings need the model's uniform layer, and may not be real. Up to 400 °C the film is etched as RhO2 in only some functionals (375 to 400 °C in RPBE), so that may be their error. At 375 °C that gas's vapour pressure is about 1e-17 Pa in rev-vdW-DF2, 1e-23 Pa in r²SCAN+rVV10, 1e-18 Pa in optB88-vdW and 1e-5 Pa in RPBE.", "rev-vdW-DF2": 275.0, "r²SCAN+rVV10": 250.0, "optB88-vdW": 300.0, "RPBE": 0.0}, {"member": "Rh(211)", "note": "With shared crowding, 125 K. The precursor's own deposition leaves 100 K of rev-vdW-DF2's window if its carbon can also become graphite with no barrier. At 300 °C rev-vdW-DF2 favours solid C after Rh(EtCp)(cod), by 0.83 eV an atom; and RhO2 after O2, by 0.44 eV an atom. The model keeps such atoms on top, for another dose to remove, so a real film may be less pure, or that solid. In the model all sites are alike, and each fragment and top has the best place that was found, so on this face every site can act as the step's edge, and the terraces have no paths of their own. As the precursor lands, a ligand already lets go of much of its hold on the metal, so its binding includes that, and its first barriers aren't those of the whole molecule. Whether a search finds such a form is partly chance, and can make similar precursors' binding differ by over 2 eV. The precursor's carbon has no sink in the model's main runs, so any that stays shuts the face, and limits the growth by assumption. A lack of deposition by the precursor alone, or a window's upper end, is therefore no sign that it's stable. In the other limit, if its carbon can also become graphite with no barrier, which may be too easy, the precursor alone first goes on depositing at 275 °C in rev-vdW-DF2. Only bare C atoms and chains become graphite, so any other fragments can jam the face, and delay that by over 100 K. RhO2 leaves as fast as its vapour pressure in the model allows at 350 to 425 °C in RPBE. That rate is an upper bound, and the pressure can be several powers of ten off, so any etching, onset or end of growth there is unsure. At 50 °C in RPBE the cycles don't settle, but swing, and their mean is given. Such swings need the model's uniform layer, and may not be real. Up to 400 °C the film is etched as RhO2 in only some functionals (375 to 400 °C in RPBE), so that may be their error. At 375 °C that gas's vapour pressure is about 1e-17 Pa in rev-vdW-DF2, 1e-23 Pa in r²SCAN+rVV10, 1e-18 Pa in optB88-vdW and 1e-5 Pa in RPBE. Near or below the simulated amounts of O*, DFT's layers rebuild the face or react, so their saturation is unsure, and a real face may go on reacting.", "rev-vdW-DF2": 250.0, "r²SCAN+rVV10": 225.0, "optB88-vdW": 225.0, "RPBE": 0.0}], "agreement": {"margin": 25.0, "all methods but RPBE": {"on_each_member's_sign": {"agree": 3, "disagree": 0}, "on_each_pair's_order": {"agree": 0, "disagree": 0, "too_close_to_tell": 3}}, "all methods": {"on_each_member's_sign": {"agree": 0, "disagree": 0, "too_close_to_tell": 3}, "on_each_pair's_order": {"agree": 0, "disagree": 0, "too_close_to_tell": 3}}, "r²SCAN+rVV10 against rev-vdW-DF2": {"on_each_member's_sign": {"agree": 3, "disagree": 0}, "on_each_pair's_order": {"agree": 0, "disagree": 0, "too_close_to_tell": 3}, "mean_difference": -25.0, "mean_absolute_difference_as_percent_of_the_mean_size": 9.4, "mean_absolute_difference_in_changes_between_members_as_percent_of_their_mean_size": null}, "optB88-vdW against rev-vdW-DF2": {"on_each_member's_sign": {"agree": 3, "disagree": 0}, "on_each_pair's_order": {"agree": 0, "disagree": 0, "too_close_to_tell": 3}, "mean_difference": 0.0, "mean_absolute_difference_as_percent_of_the_mean_size": 6.2, "mean_absolute_difference_in_changes_between_members_as_percent_of_their_mean_size": null}, "RPBE against rev-vdW-DF2": {"on_each_member's_sign": {"agree": 0, "disagree": 0, "too_close_to_tell": 3}, "on_each_pair's_order": {"agree": 0, "disagree": 0, "too_close_to_tell": 3}, "mean_difference": -267.0, "mean_absolute_difference_as_percent_of_the_mean_size": 100.0, "mean_absolute_difference_in_changes_between_members_as_percent_of_their_mean_size": null}}}]}